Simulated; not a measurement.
{"material": "amorphous Sb₁₅Se₇₄.₈S₁₀.₂", "family": "chalcogenide glasses", "design": {"Ge": 0, "As": 0, "Sb": 15, "Si": 0, "Ga": 0, "chalcogens": {"Se": 88, "S": 12}}, "nominal_atomic_percent": {"Sb": 15, "Se": 74.8, "S": 10.2}, "method": "One small cell of this glass. Two learned potentials were used, both NEPs fitted to r²SCAN-D3. The second is the first, fitted further with 1,739 structures of Sb with S, Se or Te. The second quenched this cell from the melt, at the density of its own larger glasses. The first's quench, which is also among the runs, only gave the glass's own record its density. r²SCAN-D3 in the DFT code relaxed the atoms without spin, with the volume held, and HSE06 was run on the result. A gap lies between a cell's highest filled and lowest empty levels at Γ. The gap without tail states leaves about four orbitals per hundred atoms out of each band. The formation energy is from the elements' crystals, with no correction. The quench is many orders of magnitude faster than any real melt's, and the glass has no hydrogen or pores, so a deposited film may be denser or lighter. This composition may crystallise or unmix when it is really melted. The potentials' structures are approximate, which can leave the gaps a little too narrow, and the second's haven't been compared with measurements. No glass with Sb and without Ge was compared with measurements.", "check_against_measurements": "None of these values has been checked against measurements.", "atoms_in_the_cell": {"S": 8, "Sb": 12, "Se": 60}, "shows_crystalline_order": false, "formation_energy_ev_per_atom": -0.001, "r2scan_gap_ev": null, "r2scan_gap_without_tail_states_ev": 1.56, "hse06_gap_ev": null, "hse06_gap_without_tail_states_ev": 2.121, "relaxation": {"converged": true, "largest_force_left_ev_per_angstrom": 0.032}, "structure_from_the_learned_potential": {"cubic_cell_side_angstrom": 13.608, "positions_angstrom": {"S": [[4.475, 5.317, 5.936], [3.312, 2.832, 2.956], [6.271, 12.06, 10.158], [4.961, 0.089, 4.474], [7.962, 2.107, 0.128], [6.952, 6.991, 10.442], [3.471, 0.217, 7.688], [1.756, 5.828, 7.903]], "Sb": [[5.23, 6.566, 2.861], [6.292, 4.928, 9.268], [6.467, 12.186, 3.254], [1.937, 4.758, 1.473], [5.846, 3.429, 5.057], [1.344, 13.502, 3.635], [9.829, 10.767, 9.469], [11.211, 1.067, 2.481], [7.582, 0.584, 10.059], [5.449, 12.694, 6.692], [12.78, 8.855, 7.349], [9.37, 0.261, 5.97]], "Se": [[8.302, 9.593, 12.371], [6.616, 4.39, 2.816], [8.028, 4.277, 13.309], [1.826, 2.368, 4.445], [3.273, 0.984, 11.82], [1.833, 5.998, 3.796], [1.835, 12.662, 6.814], [3.503, 8.725, 11.968], [12.524, 3.349, 2.802], [13.105, 10.929, 10.603], [7.247, 10.73, 8.718], [2.327, 6.335, 9.971], [12.861, 2.042, 11.433], [5.392, 9.934, 4.218], [3.173, 4.216, 7.37], [2.985, 9.656, 9.847], [3.151, 11.015, 1.239], [8.072, 4.267, 6.322], [10.523, 8.898, 12.808], [1.645, 4.472, 11.265], [1.008, 0.543, 1.092], [12.955, 4.308, 10.881], [4.538, 10.567, 12.999], [6.997, 7.649, 1.229], [9.988, 13.366, 9.439], [8.088, 11.664, 13.446], [12.436, 13.451, 4.407], [11.467, 10.662, 0.416], [12.948, 8.697, 9.963], [11.317, 4.748, 1.364], [1.753, 11.573, 10.36], [13.189, 0.908, 9.387], [11.616, 3.109, 6.952], [5.1, 3.967, 11.341], [2.673, 10.405, 6.668], [5.857, 1.829, 0.816], [5.209, 0.136, 12.879], [8.992, 1.634, 3.791], [8.65, 7.41, 9.086], [4.08, 5.915, 0.634], [10.269, 12.513, 13.267], [11.412, 6.615, 7.677], [1.203, 11.948, 0.295], [9.663, 4.341, 11.63], [7.371, 7.929, 7.122], [8.22, 11.684, 5.123], [7.077, 1.071, 7.415], [8.623, 3.613, 9.633], [8.211, 8.981, 2.698], [3.026, 10.11, 4.351], [9.889, 5.754, 2.94], [13.599, 7.433, 3.554], [4.367, 2.113, 10.079], [0.139, 2.482, 7.78], [10.383, 8.048, 2.817], [0.501, 6.684, 0.019], [0.467, 8.446, 1.494], [10.8, 10.513, 7.059], [8.261, 6.45, 5.503], [12.12, 5.178, 5.967]]}}, "structure_relaxed_by_dft": {"cubic_cell_side_angstrom": 13.608, "positions_angstrom": {"S": [[4.254, 5.759, 5.922], [3.046, 3.272, 3.364], [6.407, 12.185, 9.95], [5.101, 0.005, 4.304], [8.095, 2.585, 0.506], [6.896, 7.128, 10.688], [3.59, 0.317, 7.554], [1.761, 6.423, 8.31]], "Sb": [[4.821, 6.562, 2.533], [6.277, 5.158, 9.263], [6.422, 11.93, 3.146], [1.46, 4.952, 0.96], [5.044, 3.551, 5.137], [1.399, 0.031, 3.586], [9.853, 10.779, 9.562], [11.389, 1.099, 2.531], [7.656, 0.733, 9.87], [5.465, 12.607, 6.531], [12.655, 8.549, 7.399], [9.387, 13.6, 5.851]], "Se": [[8.006, 10.318, 12.195], [6.275, 4.46, 3.074], [8.116, 4.635, 13.157], [1.444, 2.416, 4.628], [3.715, 0.835, 11.683], [1.413, 6.074, 3.369], [1.823, 12.849, 6.747], [3.855, 8.864, 12.296], [12.585, 3.378, 2.989], [0.03, 10.26, 11.025], [7.449, 10.918, 8.488], [2.714, 6.342, 10.348], [12.88, 2.289, 11.726], [5.302, 9.833, 4.41], [2.459, 4.882, 6.971], [3.671, 9.541, 10.068], [3.165, 11.305, 1.345], [7.611, 4.05, 6.39], [9.686, 8.56, 12.611], [2.094, 4.243, 11.138], [0.999, 0.773, 1.067], [13.283, 4.378, 10.967], [4.623, 10.928, 13.182], [6.646, 7.647, 0.976], [10.052, 13.424, 9.657], [8.808, 12.021, 13.54], [12.521, 13.178, 4.3], [11.207, 9.705, 0.328], [12.946, 8.261, 9.96], [10.992, 4.366, 1.489], [1.927, 11.132, 9.996], [0.048, 0.896, 9.773], [11.627, 2.818, 7.18], [5.424, 3.749, 11.28], [2.415, 10.556, 6.683], [6.033, 2.022, 0.92], [5.61, 0.26, 12.94], [9.06, 1.437, 3.764], [8.636, 7.597, 9.405], [3.859, 5.709, 0.306], [11.091, 11.834, 12.923], [11.324, 6.386, 7.972], [1.022, 12.046, 0.65], [9.605, 4.497, 11.398], [7.395, 7.783, 7.329], [8.245, 11.442, 4.974], [7.162, 0.971, 7.16], [8.616, 3.997, 9.23], [7.946, 8.651, 2.649], [2.973, 10.031, 4.45], [9.573, 5.397, 3.018], [0.145, 8.048, 3.052], [4.563, 2.03, 9.847], [0.27, 2.376, 8.1], [10.106, 7.687, 2.718], [0.146, 6.9, 13.371], [1.103, 8.643, 0.987], [10.869, 10.403, 7.146], [8.296, 6.218, 5.864], [11.91, 4.847, 6.194]]}}, "notes_on_the_results": {"why_null": "Values of r2scan_gap_ev and hse06_gap_ev that aren't known to be sound are left out."}, "run_times": ["the first learned potential's quench at 0.5 K/ps in LAMMPS, 4 melts to a run, 4 runs (400 to 401 atoms): 6,105 to 6,293 s each on 4 vCPUs (AMD EPYC).", "the second learned potential's quench at 0.5 K/ps in LAMMPS, 16 melts to a run: 7,442 s on 16 vCPUs (AMD EPYC).", "the second learned potential's quench of small cells in LAMMPS, 6 cells to a run: 96 s on 8 vCPUs (Intel Xeon).", "r²SCAN-D3 relaxation of the atoms in the DFT code, 6 cells to a run: 674 s on 16 vCPUs (Intel Xeon).", "HSE06 single point, 6 cells to a run: 321 s on 16 vCPUs (Intel Xeon).", "r²SCAN-D3 single point, 6 cells to a run: 325 s on 16 vCPUs (Intel Xeon)."]}